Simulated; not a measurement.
{"formula": "Lu2Ir2O7", "space_group": "Fd-3m", "property": "plasma frequency and Fermi velocity", "method": {"name": "r²SCAN", "program": "The DFT code and BoltzTraP2 26.3.1", "known_error": "In our tests on 28 metals, its plasma frequencies missed the measured ones by 13% in the median and were mostly too high, most of all in the magnets Fe and FeSn, at 1.7 and 2.6 times the measured."}, "notes": ["BoltzTraP2 interpolated the bands from 35 irreducible k-points. The sums over the Fermi surface are at 300 K, without spin–orbit coupling. The plasma frequency is Drude's, unscreened. All electrons are taken to have one mean free path λ, which isn't calculated. Correlations that make electrons heavier are left out.", "These are the figures of the magnetic order that is given, and can change much with that order.", "The remaining notes are on the crystal's structure and ground state.", "Without a U, r²SCAN can turn an insulating oxide or halide with moments into a metal.", "The magnetic orders were compared without spin–orbit coupling, which is strong on Ir, and can change which is lowest.", "r²SCAN can give a metal moments that are too large, or that the real one lacks, and can choose the wrong order."], "caution": "The crystal's structure or ground state is in some doubt; see the notes after the results.", "values": {"plasma_frequency_eV": 1.59, "rms_fermi_velocity_1e5_m_per_s": 2.15, "resistivity_times_mean_free_path_1e-16_ohm_m2": 43.2, "spin_polarisation_of_current_percent": -100}, "structure": {"origin_choice": 2, "cell": {"a": 10.066}, "sites": [["Lu", "16c", 0, 0, 0], ["Ir", "16d", 0.5, 0.5, 0.5], ["O", "8a", 0.125, 0.125, 0.125], ["O", "48f", 0.4102, 0.125, 0.125]], "relaxed_in": "r²SCAN", "starting_structure": "a guess, made by putting other elements into another crystal's structure, and relaxing or resizing it with learned potentials"}, "ground_state": {"method": "r²SCAN", "program": "dft", "energy_above_hull_meV_per_atom": 2, "magnetic_order": "ferromagnetic", "kind_of_order_is_decided_in_this_method": false}, "notes_on_the_results": {"notes": ["The mean plasma frequency is 0.06 eV for the majority spin and 1.59 eV for the minority spin, which add in squares. In these sums the two spins have 0.00 and 0.24 states per eV and atom. With one relaxation time, the current's spin polarisation is 100%, in favour of the minority spin.", "The remaining notes are on the crystal's structure and ground state.", "The magnetic order is undecided, since the lowest states are too close to rank with confidence.", "The Ir ions lie on a symmetry axis and, by a rough count from the net moment, may have their d level partly filled, and no run started from a Jahn–Teller distortion that alternates from ion to ion. So r²SCAN could have missed a gap that needs such a distortion, or an order of the orbitals or charges.", "Spin–orbit coupling takes the ground state's density of states at the Fermi level from 0.24 to 0.35 per eV per atom.", "Spin–orbit coupling takes the ground state's largest spin moment from 0.49 to 0.34 μB."]}, "run_times": {"this_property": ["r²SCAN single point with band energies, 3 runs (22 atoms, 8×8×8 k-mesh, spin-polarised): from 16 s (bands at 20 k-points) to 70 s (bands at 320 k-points) on 16 vCPUs (AMD EPYC), summing to 1.7 min.", "BoltzTraP2, band interpolation and Boltzmann transport, 2 runs (22 atoms, 13 bands): 5 s (20 irreducible k-points) and 5 s (35 irreducible k-points) on 4 vCPUs (AMD EPYC).", "Together these used 28 vCPU-minutes."]}}